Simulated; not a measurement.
{"property": "how strain changes a point defect's energies", "host": "rock-salt MgO", "formula": "MgO", "defect": "B on a site of Mg paired with F on a site of O", "symbol": "B_Mg–F_O", "method": "Plane-wave PAW DFT, in a supercell of 160 sites with one k-point away from Γ, Gaussian smearing of 0.01 eV and no symmetry, at 0 K and without vibrations, dispersion or spin–orbit coupling. Each charge starts from its own lowest site, structure and spin, which a search of many sites, rebonded shapes and random moves had found in r²SCAN and HSE06, without strain and with an older build. HSE06 relaxed the atoms to 0.005 eV/Å without strain, and to 0.01 at each strain of the series. DD-r²SCAN and r²SCAN each moved the atoms again, without strain. Each method has its own lattice and elastic constants, and its cutoff's middle is 510 eV in HSE06, 570 eV in DD-r²SCAN and 570 eV in r²SCAN. DD-r²SCAN is a dielectric-dependent global hybrid on r²SCAN, whose 33.3% of exact exchange is the inverse of r²SCAN's optical permittivity. G₀W₀ gives only the slope of the host's gap, on r²SCAN's orbitals and lattice and among 6×6×6 k-points. Each relaxed cell was searched for lower electronic states, with an open shell's net spin held. A strained one starts from the unstrained structure and magnetic order, so another form may come lower under strain. Dipoles come from the stress less the perfect supercell's, averaged over the defect's own symmetry. Charged formation energies have Kumagai and Oba's correction, with r²SCAN's static permittivity and its slope in the strain. Their dipoles take the band edge's own slope, in place of the program's estimated offset.", "known_error": "Against measurements, and as a share of their mean size, HSE06 missed the volumes of 12 dopants in Si, Ge, GaAs and diamond by 20% on average, the pressure shifts of 16 levels in Si, Ge, GaAs and InP by 19%, and the traceless dipoles of 6 defects in Si and diamond by 26%, with every clear sign right. Most of those levels' shifts are largely the band's own. No other host was checked, and so no oxide or nitride.", "definitions": "Strain and stress are positive in tension. The conventional cell's a lies along x and its b in the plane of x and y, and tensors are listed as xx, yy, zz, yz, xz and xy. The elastic dipole is minus the formation energy's slope in the strain, with the atoms' chemical potentials fixed. The relaxation volume is that energy's slope in the pressure, where 1 Å³ is 6.24 meV/GPa. It's the crystal's change of volume at a fixed number of sites. An atom's listed neighbours are only its nearest, and may leave out bonds that are over about a tenth longer. A charged defect's values depend on where its electrons go, and have the Fermi level tied to the valence band's top unless they name the conduction band. Where a strain splits either edge, dipoles and slopes take its mean, while the series takes the highest valence state and the lowest conduction one. Under biaxial strain the crystal is a film on the named plane with a free face, and under uniaxial stress a bar along the named direction with free sides, both by linear elasticity. Slopes are for the printed orientation under each equivalent plane or direction. The series takes at each sign the one that lowers the energy most, as if the defect could turn. Each charge is oriented and turned by itself, so the difference of two charges' printed slopes needn't be a level's.", "notes": ["By the search it can also take the charge -1, at which it wasn't strained.", "All the methods share a supercell and k-point that needn't have the host's symmetry. Where an unpaired electron has nearly equal orbitals to choose from, that can pick one or turn the dipole."], "host_crystal": {"space_group": "Fm-3m", "a_b_c_Å": {"HSE06": [4.202, 4.202, 4.202], "DD-r²SCAN": [4.166, 4.166, 4.166], "r²SCAN": [4.204, 4.204, 4.204]}, "volume_per_atom_Å3": {"HSE06": 9.27, "DD-r²SCAN": 9.04, "r²SCAN": 9.29}, "bulk_modulus_GPa": {"HSE06": 167, "DD-r²SCAN": 181, "r²SCAN": 167}, "elastic_constants_in_HSE06_GPa": {"C11": 306, "C12": 97, "C44": 155}, "band_gap_eV": {"HSE06": 6.55, "DD-r²SCAN": 8.94, "r²SCAN": 5.69}, "gap_under_pressure_meV_per_GPa": {"HSE06": 64.5, "DD-r²SCAN": 64.7, "r²SCAN": 61.2, "G₀W₀": 73.0}, "dipole_to_add_per_unit_charge_for_the_conduction_band_in_HSE06_eV": [10.8, 10.8, 10.8, 0.0, 0.0, 0.0]}, "states": [{"charge": 2, "net_spin_μB": 0, "structure_in_HSE06": {"point_group_within_0.1_Å": "m", "in_words": "One B has 3 O at 1.39 to 1.40 Å, and lies 0.92 Å from a site of Mg, which in the perfect crystal has 6 neighbours at a mean 2.10 Å. One F has 5 Mg at 2.08 to 2.20 Å, and lies on a site of O, which in the perfect crystal has 6 neighbours at a mean 2.10 Å. The host's other largest moves are O by 0.35 Å, O by 0.35 Å and O by 0.35 Å.", "nearest_atoms_Å": ["B -0.26 -0.26 1.38", "F 0.26 0.26 -1.38", "O 0.18 0.18 2.63", "O -1.49 0.20 0.90", "O 0.20 -1.49 0.90", "Mg 0.28 0.28 -3.46", "Mg -1.87 0.27 -1.29", "Mg 0.27 -1.88 -1.29", "Mg 2.45 0.28 -1.20", "Mg 0.28 2.45 -1.20"]}, "Bader_charges_and_volumes_in_HSE06": "B +2.40 e and 1.6 Å³; F -0.95 e and 12.4 Å³; the perfect host's Mg +1.74 e and 4.5 Å³; the perfect host's O -1.74 e and 14.1 Å³", "elastic_dipole_eV": {"HSE06": [6.5, 6.5, 4.1, -2.1, -2.1, 2.0], "DD-r²SCAN": [6.1, 6.1, 3.7, -2.2, -2.2, 2.1], "r²SCAN": [6.4, 6.4, 4.1, -2.1, -2.1, 2.0]}, "relaxation_volume_Å3": {"HSE06": 5.5, "DD-r²SCAN": 4.7, "r²SCAN": 5.4}, "relaxation_volume_with_the_Fermi_level_at_the_conduction_band_Å3": {"HSE06": 26.2, "DD-r²SCAN": 25.4, "r²SCAN": 25.0}, "slopes_of_the_formation_energy": {"meV_per_%_of_biaxial_strain": {"(0 0 1)": {"HSE06": -104, "DD-r²SCAN": -100, "r²SCAN": -103}, "(0 1 0), (1 0 0)": {"HSE06": -65, "DD-r²SCAN": -61, "r²SCAN": -65}}, "meV_per_%_of_strain_under_uniaxial_stress": {"[1 1 0]": {"HSE06": -71, "DD-r²SCAN": -69, "r²SCAN": -70}, "[1 -1 0]": {"HSE06": -29, "DD-r²SCAN": -25, "r²SCAN": -28}, "[1 0 -1], [0 1 -1]": {"HSE06": -53, "DD-r²SCAN": -52, "r²SCAN": -53}, "[0 1 1], [1 0 1]": {"HSE06": -9, "DD-r²SCAN": -6, "r²SCAN": -9}}}}, {"charge": 1, "net_spin_μB": 1, "structure_in_HSE06": {"point_group_within_0.04_Å": "m", "in_words": "One B has 3 O at 1.51 to 1.53 Å, and lies 0.68 Å from a site of Mg, which in the perfect crystal has 6 neighbours at a mean 2.10 Å. One F has 5 Mg at 2.00 to 2.20 Å, and lies 0.22 Å from a site of O, which in the perfect crystal has 6 neighbours at a mean 2.10 Å. The host's other largest moves are O by 0.32 Å. The largest moments, in μB, are 0.51 on B.", "nearest_atoms_Å": ["B -0.20 -0.20 1.34", "F 0.20 0.20 -1.34", "O 0.11 0.11 2.79", "O -1.67 0.10 1.05", "O 0.10 -1.68 1.05", "Mg 0.21 0.22 -3.35", "Mg -1.92 0.20 -1.12", "Mg 0.20 -1.92 -1.12", "Mg 0.22 2.38 -1.06", "Mg 2.38 0.22 -1.06"]}, "Bader_charges_and_volumes_in_HSE06": "B +1.68 e and 5.0 Å³; F -0.96 e and 12.1 Å³", "elastic_dipole_eV": {"HSE06": [4.1, 4.1, 1.3, -2.7, -2.7, 3.1], "DD-r²SCAN": [3.7, 3.7, 0.8, -2.8, -2.8, 3.2], "r²SCAN": [4.0, 4.0, 1.2, -2.7, -2.7, 3.1]}, "relaxation_volume_Å3": {"HSE06": 3.1, "DD-r²SCAN": 2.4, "r²SCAN": 2.9}, "relaxation_volume_with_the_Fermi_level_at_the_conduction_band_Å3": {"HSE06": 13.4, "DD-r²SCAN": 12.8, "r²SCAN": 12.7}, "slopes_of_the_formation_energy": {"meV_per_%_of_biaxial_strain": {"(0 0 1)": {"HSE06": -74, "DD-r²SCAN": -69, "r²SCAN": -72}, "(0 1 0), (1 0 0)": {"HSE06": -28, "DD-r²SCAN": -23, "r²SCAN": -27}}, "meV_per_%_of_strain_under_uniaxial_stress": {"[1 1 0]": {"HSE06": -68, "DD-r²SCAN": -67, "r²SCAN": -66}, "[1 -1 0]": {"HSE06": -3, "DD-r²SCAN": 2, "r²SCAN": -2}, "[1 0 -1], [0 1 -1]": {"HSE06": -42, "DD-r²SCAN": -40, "r²SCAN": -41}, "[0 1 1], [1 0 1]": {"HSE06": 15, "DD-r²SCAN": 19, "r²SCAN": 15}}}}, {"charge": 0, "net_spin_μB": 0, "structure_in_HSE06": {"point_group_within_0.1_Å": "m", "in_words": "One B lies between the sites, with 2 O at 1.45 Å and 1 Mg at 2.29 Å. One F has 3 Mg at 1.86 to 1.98 Å, and lies 0.63 Å from a site of O, which in the perfect crystal has 6 neighbours at a mean 2.10 Å. A site of Mg, which in the perfect crystal has 6 neighbours at a mean 2.10 Å, is empty, with 2 O at 1.97 to 1.99 Å, 3 O at 2.25 to 2.26 Å and 1 F at 2.62 Å from its middle.", "nearest_atoms_Å": ["B 0.55 -0.57 0.60", "F -0.41 0.43 -1.59", "O 1.82 -0.09 1.12", "O 0.08 -1.83 1.13", "Mg -0.16 0.17 -3.42", "Mg -0.16 2.31 -1.06", "Mg -2.29 0.16 -1.06", "O -2.38 0.14 0.98", "O -0.14 2.38 0.99", "O -0.13 0.13 3.25", "Mg 2.14 -2.14 1.08"]}, "Bader_charges_and_volumes_in_HSE06": "B +0.94 e and 8.3 Å³; F -0.98 e and 11.1 Å³", "elastic_dipole_eV": {"HSE06": [7.7, 7.7, 17.0, -3.5, 3.5, -8.9], "DD-r²SCAN": [7.3, 7.3, 17.5, -3.8, 3.8, -9.1], "r²SCAN": [7.1, 7.1, 16.7, -3.6, 3.6, -8.7]}, "relaxation_volume_Å3": {"HSE06": 10.4, "DD-r²SCAN": 9.5, "r²SCAN": 9.9}, "slopes_of_the_formation_energy": {"meV_per_%_of_biaxial_strain": {"(0 0 1)": {"HSE06": -46, "DD-r²SCAN": -41, "r²SCAN": -40}, "(0 1 0), (1 0 0)": {"HSE06": -198, "DD-r²SCAN": -205, "r²SCAN": -195}}, "meV_per_%_of_strain_under_uniaxial_stress": {"[1 1 0]": {"HSE06": 71, "DD-r²SCAN": 78, "r²SCAN": 72}, "[1 -1 0]": {"HSE06": -115, "DD-r²SCAN": -116, "r²SCAN": -110}, "[1 0 -1], [0 1 1]": {"HSE06": -58, "DD-r²SCAN": -56, "r²SCAN": -55}, "[1 0 1], [0 1 -1]": {"HSE06": -131, "DD-r²SCAN": -136, "r²SCAN": -130}}}}], "levels": [{"transition": "(+2/+1)", "above_the_valence_band_eV": {"HSE06": 5.2, "DD-r²SCAN": 6.23, "r²SCAN": 4.25}, "growth_of_its_distance_from_the_valence_band_meV_per_GPa": {"HSE06": -15, "DD-r²SCAN": -14, "r²SCAN": -15}, "growth_of_its_distance_from_the_conduction_band_meV_per_GPa": {"HSE06": 80, "DD-r²SCAN": 79, "r²SCAN": 77}}, {"transition": "(+1/0)", "above_the_valence_band_eV": {"HSE06": 5.55, "DD-r²SCAN": 6.97, "r²SCAN": 4.83}, "growth_of_its_distance_from_the_valence_band_meV_per_GPa": {"HSE06": 46, "DD-r²SCAN": 44, "r²SCAN": 44}, "growth_of_its_distance_from_the_conduction_band_meV_per_GPa": {"HSE06": 19, "DD-r²SCAN": 20, "r²SCAN": 18}}], "agreement_of_the_methods": "Each of the defect's volumes and slopes has 3 methods. Of the 26 that aren't close to zero, they agree on every sign, and their range is a median 6% of the largest size. They agree on the order of the charges' volumes.", "series_in_HSE06": {"hydrostatic_pressure": {"volume_change_%": [-1.5, 0.0, 1.5], "pressure_GPa": [2.59, 0.0, -2.42], "band_gap_eV": [6.718, 6.554, 6.395], "charge_+2": {"change_in_formation_energy_meV": [82, 0, -89], "the_same_at_the_conduction_band_meV": [409, 0, -407], "mean_distance_from_B_to_its_3_nearest_O_Å": [1.396, 1.397, 1.397], "mean_distance_from_F_to_its_5_nearest_Mg_Å": [2.137, 2.149, 2.161]}, "charge_+1": {"change_in_formation_energy_meV": [45, 0, -52], "the_same_at_the_conduction_band_meV": [209, 0, -211], "mean_distance_from_B_to_its_3_nearest_O_Å": [1.525, 1.525, 1.525], "mean_distance_from_F_to_its_5_nearest_Mg_Å": [2.122, 2.134, 2.146]}, "charge_0": {"change_in_formation_energy_meV": [159, 0, -165], "mean_distance_from_B_to_its_2_nearest_O_Å": [1.453, 1.451, 1.449], "mean_distance_from_F_to_its_3_nearest_Mg_Å": [1.929, 1.934, 1.94]}, "(+2/+1)_above_the_valence_band_eV": [5.164, 5.2, 5.237], "(+1/0)_above_the_valence_band_eV": [5.662, 5.549, 5.435]}, "biaxial_strain_on_(0 0 1)_unless_another_is_named": {"strain_%": [-2.0, -1.0, 0.0, 1.0, 2.0], "stress_GPa": [-7.76, -3.63, 0.0, 3.2, 6.02], "volume_change_per_unit_strain": 1.36, "band_gap_eV": [6.792, 6.671, 6.554, 6.392, 6.232], "rise_of_the_valence_top_beyond_its_mean_slope_meV": [51, 29, 0, 15, 28], "charge_+2": {"plane": ["(0 1 0)", "(0 1 0)", null, "(0 0 1)", "(0 0 1)"], "change_in_formation_energy_meV": [180, 108, 0, -85, -191], "the_same_at_the_conduction_band_meV": [655, 341, 0, -410, -836], "mean_distance_from_B_to_its_3_nearest_O_Å": [1.395, 1.396, 1.397, 1.397, 1.397], "mean_distance_from_F_to_its_5_nearest_Mg_Å": [2.134, 2.141, 2.149, 2.166, 2.182]}, "charge_+1": {"plane": ["(0 1 0)", "(0 1 0)", null, "(0 0 1)", "(0 0 1)"], "change_in_formation_energy_meV": [72, 48, 0, -68, -151], "the_same_at_the_conduction_band_meV": [310, 164, 0, -230, -473], "mean_distance_from_B_to_its_3_nearest_O_Å": [1.523, 1.524, 1.525, 1.524, 1.524], "mean_distance_from_F_to_its_5_nearest_Mg_Å": [2.118, 2.126, 2.134, 2.15, 2.167]}, "charge_0": {"plane": ["(0 0 1)", "(0 0 1)", null, "(0 1 0)", "(0 1 0)"], "change_in_formation_energy_meV": [14, 26, 0, -212, -449], "mean_distance_from_B_to_its_2_nearest_O_Å": [1.454, 1.452, 1.451, 1.449, 1.447], "mean_distance_from_F_to_its_3_nearest_Mg_Å": [1.948, 1.942, 1.934, 1.947, 1.962]}, "(+2/+1)_above_the_valence_band_eV": [5.093, 5.14, 5.2, 5.218, 5.24], "(+1/0)_above_the_valence_band_eV": [5.49, 5.527, 5.549, 5.405, 5.25]}, "uniaxial_stress_along_[1 1 0]_unless_another_is_named": {"strain_%": [-1.0, 0.0, 1.0], "stress_GPa": [-3.36, 0.0, 3.15], "volume_change_per_unit_strain": 0.65, "band_gap_eV": [6.59, 6.554, 6.438], "rise_of_the_valence_top_beyond_its_mean_slope_meV": [33, 0, 45], "charge_+2": {"direction": ["[0 1 1]", null, "[1 1 0]"], "change_in_formation_energy_meV": [70, 0, 16], "the_same_at_the_conduction_band_meV": [141, 0, -217], "mean_distance_from_B_to_its_3_nearest_O_Å": [1.396, 1.397, 1.396], "mean_distance_from_F_to_its_5_nearest_Mg_Å": [2.145, 2.149, 2.157]}, "charge_+1": {"direction": ["[0 1 1]", null, "[1 1 0]"], "change_in_formation_energy_meV": [13, 0, -26], "the_same_at_the_conduction_band_meV": [48, 0, -143], "mean_distance_from_B_to_its_3_nearest_O_Å": [1.524, 1.525, 1.524], "mean_distance_from_F_to_its_5_nearest_Mg_Å": [2.13, 2.134, 2.142]}, "charge_0": {"direction": ["[1 1 0]", null, "[1 0 1]"], "change_in_formation_energy_meV": [-77, 0, -137], "mean_distance_from_B_to_its_2_nearest_O_Å": [1.449, 1.451, 1.45], "mean_distance_from_F_to_its_3_nearest_Mg_Å": [1.934, 1.934, 1.94]}, "(+2/+1)_above_the_valence_band_eV": [5.143, 5.2, 5.158], "(+1/0)_above_the_valence_band_eV": [5.459, 5.549, 5.438]}}, "run_times": ["HSE06 relaxation and search for lower states of the perfect supercell, in the DFT code (160 atoms): 27 s on one H100.", "HSE06 relaxation and search for lower states, in the DFT code, 3 runs (160 atoms): 25 to 28 s each on one H200.", "HSE06 relaxations and searches for lower states under strain of the perfect supercell, in the DFT code, 2 runs (160 atoms): 40 to 42 s each on one H100.", "HSE06 relaxations and searches for lower states under strain of the perfect supercell, in the DFT code, 4 runs (160 atoms): 38 to 82 s each on one H200.", "HSE06 relaxations and searches for lower states under strain, in the DFT code, 3 runs (160 atoms): 134 to 168 s each on one H200.", "DD-r²SCAN relaxation and search for lower states of the perfect supercell, in the DFT code (160 atoms): 33 s on one H200.", "DD-r²SCAN relaxation and search for lower states, in the DFT code, 3 runs (160 atoms): 31 to 43 s each on one H200.", "r²SCAN relaxation and search for lower states of the perfect supercell, in the DFT code (160 atoms): 104 s on 8 vCPUs (AMD EPYC).", "r²SCAN relaxation and search for lower states, in the DFT code, 3 runs (160 atoms): 115 to 669 s each on 8 vCPUs (AMD EPYC, Intel Xeon)."]}